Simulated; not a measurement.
{"material": "amorphous Ge₂₂Si₁₅Se₆₃", "family": "chalcogenide glasses", "design": {"Ge": 22, "As": 0, "Sb": 0, "Si": 15, "Ga": 0, "chalcogens": {"Se": 100}}, "nominal_atomic_percent": {"Ge": 22, "Si": 15, "Se": 63.0}, "method": "One small cell of this glass, which a learned potential quenched from the melt. r²SCAN-D3 in the DFT code relaxed the atoms without spin, in a cell whose volume the potential had set, and HSE06 was run on the result. A gap lies between a cell's highest filled and lowest empty levels at Γ. The gap without tail states leaves about four orbitals per hundred atoms out of each band. The formation energy is from the elements' crystals, with no correction. The quench is many orders of magnitude faster than any real melt's, and the glass has no hydrogen or pores, so a deposited film may be denser or lighter. This composition may crystallise or unmix when it is really melted. In tests r²SCAN-D3 lowered the potential's resting cells by 20 to 75 meV/atom, so the potential's structures are approximate.", "check_against_measurements": "None of these values has been checked against measurements.", "atoms_in_the_cell": {"Ge": 18, "Se": 51, "Si": 12}, "shows_crystalline_order": false, "formation_energy_ev_per_atom": -0.284, "r2scan_gap_ev": 1.019, "r2scan_gap_without_tail_states_ev": 1.881, "hse06_gap_ev": 1.485, "hse06_gap_without_tail_states_ev": 2.449, "relaxation": {"converged": true, "steps": 30, "energy_change_ev": -1.789, "largest_force_left_ev_per_angstrom": 0.057}, "structure_from_the_learned_potential": {"cubic_cell_side_angstrom": 13.606, "positions_angstrom": {"Ge": [[3.364, 0.832, 13.231], [1.163, 6.984, 9.717], [13.437, 8.213, 6.65], [7.768, 10.502, 4.272], [0.98, 7.525, 3.076], [11.651, 1.098, 12.293], [5.789, 11.197, 2.969], [8.033, 4.551, 8.48], [1.309, 7.12, 13.354], [7.4, 6.551, 12.398], [0.215, 10.384, 8.699], [11.008, 6.58, 13.166], [3.946, 2.226, 9.846], [9.935, 8.004, 10.251], [4.703, 1.106, 2.725], [7.531, 9.139, 6.31], [3.53, 5.666, 11.351], [2.517, 0.103, 3.231]], "Se": [[9.314, 9.252, 2.914], [2.896, 0.5, 6.214], [1.74, 9.562, 7.055], [0.545, 12.764, 8.848], [3.803, 6.859, 13.359], [0.27, 8.997, 10.67], [8.66, 7.044, 5.903], [3.783, 11.213, 4.336], [8.306, 2.491, 2.156], [5.674, 2.266, 7.973], [13.381, 2.556, 7.097], [5.387, 8.693, 7.267], [0.022, 6.149, 7.808], [12.67, 12.521, 12.233], [11.794, 9.641, 7.671], [7.772, 6.72, 9.891], [4.666, 12.16, 8.36], [5.121, 9.408, 1.548], [5.844, 2.322, 4.458], [6.269, 13.168, 1.755], [10.515, 2.029, 4.682], [8.372, 2.858, 10.238], [9.184, 4.724, 13.109], [5.212, 0.358, 11.595], [12.199, 2.62, 10.557], [1.354, 9.553, 1.833], [1.139, 5.176, 11.377], [9.192, 8.327, 12.705], [10.488, 5.604, 3.007], [9.322, 0.721, 12.612], [5.123, 3.958, 11.206], [2.362, 12.756, 0.964], [4.187, 2.608, 0.951], [2.861, 4.03, 5.974], [0.664, 5.677, 1.652], [2.522, 11.382, 11.597], [3.089, 7.479, 4.173], [10.37, 12.799, 2.048], [12.033, 2.217, 0.786], [7.098, 6.072, 2.447], [10.399, 4.37, 7.792], [8.48, 12.602, 5.207], [5.802, 10.144, 10.973], [1.542, 1.527, 11.797], [8.286, 10.437, 8.214], [3.524, 7.075, 9.439], [12.31, 12.768, 5.371], [12.669, 7.783, 4.458], [0.868, 1.977, 3.447], [10.381, 0.549, 8.135], [11.395, 6.131, 10.801]], "Si": [[8.816, 7.099, 3.595], [6.047, 10.349, 8.707], [11.748, 1.139, 6.375], [9.985, 1.282, 1.119], [1.488, 2.23, 5.607], [10.397, 13.382, 4.239], [4.336, 2.308, 6.157], [8.804, 4.714, 1.766], [3.344, 9.406, 2.969], [0.971, 13.008, 11.076], [10.346, 2.586, 9.181], [4.495, 11.997, 10.623]]}}, "structure_relaxed_by_dft": {"cubic_cell_side_angstrom": 13.606, "positions_angstrom": {"Ge": [[3.72, 0.712, 13.208], [0.924, 7.352, 9.751], [13.428, 8.372, 6.617], [8.076, 10.337, 4.448], [1.126, 7.548, 3.211], [11.808, 1.15, 12.184], [6.064, 11.11, 3.252], [7.785, 4.059, 8.286], [1.298, 7.814, 13.514], [7.037, 6.43, 12.671], [0.173, 10.629, 8.569], [10.669, 6.956, 12.784], [3.149, 3.266, 9.381], [8.77, 7.809, 10.261], [4.572, 0.881, 2.921], [7.74, 8.77, 6.381], [3.265, 6.057, 11.492], [2.214, 13.483, 3.213]], "Se": [[9.376, 9.008, 2.93], [2.626, 0.55, 6.158], [1.771, 9.664, 7.063], [0.592, 12.965, 8.685], [3.787, 7.266, 13.388], [13.606, 9.386, 10.611], [8.739, 6.687, 5.854], [4.167, 11.082, 4.684], [8.378, 2.395, 1.959], [5.091, 2.153, 8.34], [13.312, 2.813, 6.795], [5.567, 8.478, 7.298], [13.499, 6.369, 7.867], [13.024, 12.685, 12.173], [11.836, 9.966, 7.348], [6.928, 6.377, 10.116], [5.48, 12.154, 8.43], [5.427, 9.237, 1.922], [5.83, 1.993, 4.721], [6.41, 13.085, 2.087], [10.228, 1.918, 4.778], [8.219, 2.431, 10.053], [9.132, 4.847, 12.921], [5.637, 0.079, 11.873], [12.092, 2.833, 10.553], [1.618, 9.688, 2.206], [0.813, 5.775, 11.562], [8.621, 8.589, 12.515], [10.603, 5.507, 2.81], [9.589, 0.368, 12.535], [4.548, 4.123, 11.286], [2.48, 12.773, 0.811], [4.577, 2.41, 0.981], [2.855, 4.054, 5.976], [0.655, 6.028, 1.548], [2.717, 11.317, 11.157], [3.179, 7.385, 4.399], [10.258, 12.747, 2.115], [12.045, 2.245, 0.705], [7.154, 5.837, 2.454], [10.211, 4.172, 7.712], [9.036, 12.112, 5.645], [5.737, 9.87, 11.042], [2.139, 1.545, 11.394], [8.559, 9.783, 8.565], [3.262, 7.311, 9.455], [12.58, 12.98, 5.189], [12.751, 7.696, 4.484], [1.105, 2.179, 3.161], [10.652, 0.423, 8.148], [10.841, 6.808, 10.298]], "Si": [[8.907, 6.855, 3.557], [6.209, 10.046, 8.843], [11.786, 1.208, 6.307], [10.077, 1.162, 1.013], [1.435, 2.357, 5.352], [10.489, 13.326, 4.293], [4.191, 2.211, 6.258], [8.888, 4.592, 1.588], [3.618, 9.343, 3.3], [1.258, 13.084, 10.871], [10.282, 2.449, 9.153], [4.833, 11.974, 10.654]]}}, "run_times": ["a learned potential's quench at 0.5 K/ps in LAMMPS, 4 melts to a run, 4 runs (400 atoms): 4,178 to 6,254 s each on 4 vCPUs (AMD EPYC, Intel Xeon).", "a learned potential's quench of 6 small cells in LAMMPS (81 atoms): 227 s on 4 vCPUs (AMD EPYC).", "r²SCAN-D3 relaxation, 6 runs (79 to 81 atoms): 141 to 461 s each on 16 vCPUs (AMD EPYC, Intel Xeon).", "r²SCAN-D3 single point, 6 runs (79 to 81 atoms): 10 to 40 s each on 16 vCPUs (AMD EPYC).", "HSE06 single point, 6 runs (79 to 81 atoms): 32 to 104 s each on 16 vCPUs (AMD EPYC, Intel Xeon)."]}